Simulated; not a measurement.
{"series": "Pairs of an interstitial Ni with a defect on a site of Si in silicon, at the charge +1", "what_changes": "the partner", "about": "These values are gathered from the members' own records, and the series may have further members that aren't given here. A pair of members is compared in the methods that have both. The methods disagree on it if two put it in opposite orders, each by more than any stated margin, and it's otherwise too close to tell if one is within that margin. Signs are counted likewise. A percentage is null where the mean size is within the margin. Agreement between methods doesn't show that they're right.", "quantities": [{"quantity": "the relaxation volume with the Fermi level tied to the conduction band's edge, in Å³", "methods_and_checks": ["Plane-wave PAW DFT, from supercells' stresses, with each method on its own lattice. Against measurements, and as a share of their mean size, HSE06 missed the volumes of 12 dopants in Si, Ge, GaAs and diamond by 20% on average, the pressure shifts of 16 levels in Si, Ge, GaAs and InP by 19%, and the traceless dipoles of 6 defects in Si and diamond by 26%, with every clear sign right. Most of those levels' shifts are largely the band's own. No other host was checked, and so no oxide or nitride."], "members": [{"member": "In on a site of Si", "HSE06": 14.5, "DD-r²SCAN": 14.3, "r²SCAN": 14.4}, {"member": "N on a site of Si", "HSE06": -15.0, "DD-r²SCAN": -15.1, "r²SCAN": -15.3}, {"member": "S on a site of Si", "HSE06": 3.9, "DD-r²SCAN": 3.3, "r²SCAN": 3.1}, {"member": "Se on a site of Si", "HSE06": 7.2, "DD-r²SCAN": 7.4, "r²SCAN": 7.4}], "agreement": {"margin": 0.7, "all methods": {"on_each_member's_sign": {"agree": 4, "disagree": 0}, "on_each_pair's_order": {"agree": 6, "disagree": 0}}, "DD-r²SCAN against HSE06": {"on_each_member's_sign": {"agree": 4, "disagree": 0}, "on_each_pair's_order": {"agree": 6, "disagree": 0}, "mean_difference": -0.175, "mean_absolute_difference_as_percent_of_the_mean_size": 2.7, "mean_absolute_difference_in_changes_between_members_as_percent_of_their_mean_size": 2.7}, "r²SCAN against HSE06": {"on_each_member's_sign": {"agree": 4, "disagree": 0}, "on_each_pair's_order": {"agree": 6, "disagree": 0}, "mean_difference": -0.25, "mean_absolute_difference_as_percent_of_the_mean_size": 3.4, "mean_absolute_difference_in_changes_between_members_as_percent_of_their_mean_size": 3.5}}}]}